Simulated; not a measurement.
{"formula": "Rb5SrNbP4", "space_group": "Cc", "property": "band gap", "method": {"name": "HSE06, without phonons or spin–orbit coupling, but for the values that name the coupling", "program": "dft", "known_error": "In our tests on 150 semiconductors to which it gave 1 to 4 eV, HSE06 missed the measured gap by 0.3 eV on average, and was up to about 1 eV too narrow in ionic ones."}, "notes": ["HSE06's band edges were sought on its k-mesh, at points where the ground state's bands lie at or near their edges, and where its own levels pointed to a narrower gap. So a place that symmetry doesn't fix is usually taken from those bands, and is only rough.", "Coordinates of k are in the reciprocal axes of the conventional cell."], "values": {"band_gap_eV": 1.65, "gap_type": "indirect", "valence_top_at": "Γ", "conduction_bottom_at": "zone-boundary point k = (0, 1, 0)", "least_direct_gap_eV": 1.73, "least_direct_gap_at": "near k = (0, 0.6, 0)", "band_gap_with_spin_orbit_eV": 1.64}, "structure": {"cell": {"a": 10.354, "b": 18.153, "c": 7.848, "beta": 94.24}, "sites": [["Rb", "4a", 0, 0.0286, 0], ["Rb", "4a", 0.0071, 0.3628, 0.3097], ["Rb", "4a", 0.231, 0.4284, 0.7577], ["Rb", "4a", 0.2943, 0.0678, 0.3425], ["Rb", "4a", 0.2975, 0.2659, 0.4974], ["Sr", "4a", 0.2022, 0.2352, 0.005], ["Nb", "4a", 0.0038, 0.1712, 0.6021], ["P", "4a", 0.0227, 0.1741, 0.2977], ["P", "4a", 0.1912, 0.1103, 0.736], ["P", "4a", 0.3036, 0.3888, 0.1641], ["P", "4a", 0.4971, 0.2042, 0.2093]], "relaxed_in": "r²SCAN+rVV10", "starting_structure": "a guess, made by putting other elements into another crystal's structure, and relaxing or resizing it with learned potentials"}, "ground_state": {"method": "r²SCAN+rVV10", "program": "dft", "energy_above_hull_meV_per_atom": 0, "band_gap_eV": 1.15, "magnetic_order": "none"}, "notes_on_the_results": {"notes": ["The gap with spin–orbit coupling is HSE06's, less the 0.01 eV that the coupling takes from the gap in r²SCAN on this structure."]}, "run_times": {"this_property": ["HSE06 single point with band energies (22 atoms, 12 k-points, bands at 4 k-points): 63 s on 32 vCPUs (Intel Xeon).", "r²SCAN single point (22 atoms, 12 k-points): 28 s on 4 vCPUs (Intel Xeon).", "r²SCAN single point (22 atoms, 64 k-points): 30 s on 16 vCPUs (Intel Xeon).", "r²SCAN single point with band energies, 2 runs (22 atoms, 12 k-points): 23 s (bands at 20 k-points) and 32 s (bands at 46 k-points) on 16 vCPUs (Intel Xeon).", "r²SCAN+SOC single point with band energies (22 atoms, 12 k-points, with a search for the band edges over many further k-points): 2.7 min on 16 vCPUs (Intel Xeon).", "Together these used 1.7 vCPU-hours.", "Of these, the runs added for a study of the band edges with spin–orbit coupling (methods run: r²SCAN, r²SCAN+SOC) used 67 vCPU-minutes.", "A calculation may also rest on runs that weren't added for it."]}}